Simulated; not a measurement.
{"subject": "Diffusion of the Al vacancy along the coincidence interface of RuAl(110) with Ta-terminated WC-type TaN(0001)", "series": ["Vacancies, alone or with a guest, diffusing along the coincidence interface of RuAl(110) with Ta-terminated WC-type TaN(0001), in which the moving element changes", "Diffusion of the Al vacancy along interfaces of RuAl (CsCl type), in which the liner or cap changes"], "method": "Plane-wave PAW r²SCAN, at a cutoff of 510 eV, with no spin–orbit coupling, zero-point energy, tunnelling or entropy. The periodic cell has 284 sites and one defect, 10.3 Å from its images. Its size is fixed, as are the atoms at its second interface, 13.0 Å away through the RuAl and 11.0 Å on the other side. The perfect crystal's cell has 128 sites, and meshes that are about as dense. A learned potential proposed the defect's forms and the hops between them, some of several atoms at once, from 4.5 Å into the RuAl, where heights are negative, to 1.0 Å beyond the interface. An optimiser of ours then relaxed on r²SCAN's forces the forms that might be lowest, and the forms and saddles of the lowest routes, aiming at 0.03 eV/Å, on 3 k-points and with a Gaussian smearing of 0.25 eV. Those runs had no spin. Each relaxed hop was traced from end to end, in steps that move no atom by more than about 1 Å, so a short one may have no points but its ends and its top. No frequencies were calculated. Each energy is a single point on 18 k-points, with a search for lower electronic states, extrapolated from a smearing of 0.15 eV. There the program solves a few k-points and interpolates to the rest, and the search's trials take a coarser mesh. The other methods are such single points on r²SCAN's deciding structures, on 18 k-points, scaled to their own volume of RuAl: PBEsol (480 eV, lengths × 0.9975) and RPBE (480 eV, lengths × 1.0131). Lengths, charges and moments are r²SCAN's. A route is a chain of hops that carries the defect on without end, at least partly along the named direction, and its migration barrier is its highest point over that defect's lowest form. Either element could hop into the vacancy, making antisites near it (up to three in the search's starts), so the defect is any such group that lacks one Al atom, and it travels whole. Routes that need a second vacancy are left out. The clean interface has the crystal's composition, and a strongly bound defect may mean that a real one doesn't. Each migration barrier counts from the lowest state in its own cell, so where the interface binds the mover it can have a higher one than the crystal and still carry more.", "known_errors": "In random cases without a gap, a second search, twice as hard and on another potential, changed the easiest direction's value by 0.03 eV on average (2% of the mean value), and by over 0.1 eV in 4 of 32, and the other direction's by 0.02 eV on average (1% of the mean value), and by over 0.1 eV in 3 of 32. In tests, mostly of metals' grain boundaries, a new search in a cell of about twice the area changed the easiest direction's value by 0.15 eV on average (8% of the mean value), and by over 0.1 eV in 7 of 12, and the other direction's by 0.13 eV on average (6% of the mean value), and by over 0.1 eV in 3 of 11. One ordered boundary or interface at 0 K isn't a real one, which is more disordered and has many routes. ", "lab_check": "This sort missed its lab check, of activation energies along wires' interfaces. Differences between liners or caps were off by 0.39 eV, or 128% of their measured size. Real liners and caps are often amorphous, and ours are crystals.", "clean_interface": {"method": "r²SCAN", "surface_cells_of_wire_and_partner": [6, 10], "angle_between_their_shortest_lattice_vectors_deg": 24.7, "wire_strain_percent": 0, "partner_principal_strains_percent": [1.6, -0.5], "wire_thickness_A": 13.0, "partner_thickness_A": 11.1, "wire_atoms_in_a_full_layer": 24, "wire_atoms_added_at_the_interface": 0, "wires_outer_layers": [{"atoms": 24, "spacing_from_the_partners_first_layer_A": 2.37}], "pairs_across_the_interface": {"Al-N": {"shortest_A": 3.94}, "Al-Ta": {"shortest_A": 2.65, "within_3.49_A": {"pairs_per_nm2": 17.2, "mean_A": 2.93}}, "Ru-N": {"shortest_A": 3.7}, "Ru-Ta": {"shortest_A": 2.45, "within_3.79_A": {"pairs_per_nm2": 31.8, "mean_A": 3.04}}}, "work_of_separation_J_m2": 5.07, "work_of_parting_one_layer_within_the_wire_J_m2": 4.23, "found_by": "learned potentials' searches over translations and the number of the wire's formula units, with the lowest forms relaxed in r²SCAN. The orientation and termination were chosen, and the interface was kept sharp."}, "doubts": ["Some of these results are doubtful; see the notes after them."], "in_the_perfect_crystal": [{"defect": "the Al vacancy", "searched": {"PET-MAD": {"starts": 131, "forms": 96, "paths": 316}, "r²SCAN": {"forms": 9, "paths": 2, "further_tops_looked_at": 2}}, "forms": [{"form": "A", "antisites": ["Ru on Al, 4.9 Å from the empty site"], "element_of_the_empty_site": "Ru", "emptiest_Ru_site_before_it_was_emptied": {"neighbours_A": {"Al": [2.58, 2.58, 2.58, 2.58, 2.58, 2.58, 2.58, 2.58], "Ru": [2.98, 2.98, 2.98, 2.98, 2.98, 2.98]}, "next_atom_beyond_those_A": 4.22, "Voronoi_volume_A3": 13.3}, "nearest_atom_to_that_site_now_A": 2.59, "over_the_lowest_form_eV": {"r²SCAN": 0.0}}, {"form": "B", "antisites": ["Ru on Al, 2.6 Å from the empty site"], "element_of_the_empty_site": "Ru", "emptiest_Ru_site_before_it_was_emptied": {"neighbours_A": {"Al": [2.58, 2.58, 2.58, 2.58, 2.58, 2.58, 2.58, 2.58], "Ru": [2.98, 2.98, 2.98, 2.98, 2.98, 2.98]}, "next_atom_beyond_those_A": 4.22, "Voronoi_volume_A3": 13.3}, "nearest_atom_to_that_site_now_A": 2.34, "over_the_lowest_form_eV": {"r²SCAN": 0.01}}, {"form": "C", "emptiest_Al_site_before_it_was_emptied": {"neighbours_A": {"Ru": [2.58, 2.58, 2.58, 2.58, 2.58, 2.58, 2.58, 2.58], "Al": [2.98, 2.98, 2.98, 2.98, 2.98, 2.98]}, "next_atom_beyond_those_A": 4.22, "Voronoi_volume_A3": 13.3}, "nearest_atom_to_that_site_now_A": 2.48, "over_the_lowest_form_eV": {"r²SCAN": 0.76}}, {"form": "D", "antisites": ["Al on Ru, 3.0 Å from the empty site", "Ru on Al, 2.6 Å from the empty site", "Ru on Al, 2.6 Å from the empty site"], "element_of_the_empty_site": "Ru", "emptiest_Ru_site_before_it_was_emptied": {"neighbours_A": {"Al": [2.58, 2.58, 2.58, 2.58, 2.58, 2.58, 2.58, 2.58], "Ru": [2.98, 2.98, 2.98, 2.98, 2.98, 2.98]}, "next_atom_beyond_those_A": 4.22, "Voronoi_volume_A3": 13.3}, "nearest_atom_to_that_site_now_A": 2.39, "over_the_lowest_form_eV": {"r²SCAN": 1.12}}, {"form": "E", "antisites": ["Al on Ru, 4.2 Å from the empty site", "Ru on Al, 2.6 Å from the empty site", "Ru on Al, 2.6 Å from the empty site"], "element_of_the_empty_site": "Ru", "emptiest_Ru_site_before_it_was_emptied": {"neighbours_A": {"Al": [2.58, 2.58, 2.58, 2.58, 2.58, 2.58, 2.58, 2.58], "Ru": [2.98, 2.98, 2.98, 2.98, 2.98, 2.98]}, "next_atom_beyond_those_A": 4.22, "Voronoi_volume_A3": 13.3}, "nearest_atom_to_that_site_now_A": 2.31, "over_the_lowest_form_eV": {"r²SCAN": 1.13}}, {"form": "F", "antisites": ["Al on Ru, 4.2 Å from the empty site", "Ru on Al, 2.6 Å from the empty site", "Ru on Al, 2.6 Å from the empty site"], "element_of_the_empty_site": "Ru", "emptiest_Ru_site_before_it_was_emptied": {"neighbours_A": {"Al": [2.58, 2.58, 2.58, 2.58, 2.58, 2.58, 2.58, 2.58], "Ru": [2.98, 2.98, 2.98, 2.98, 2.98, 2.98]}, "next_atom_beyond_those_A": 4.22, "Voronoi_volume_A3": 13.3}, "nearest_atom_to_that_site_now_A": 2.3, "over_the_lowest_form_eV": {"r²SCAN": 1.36}}, {"form": "G", "antisites": ["Al on Ru, 3.0 Å from the empty site", "Ru on Al, 2.6 Å from the empty site", "Ru on Al, 4.9 Å from the empty site"], "element_of_the_empty_site": "Ru", "emptiest_Ru_site_before_it_was_emptied": {"neighbours_A": {"Al": [2.58, 2.58, 2.58, 2.58, 2.58, 2.58, 2.58, 2.58], "Ru": [2.98, 2.98, 2.98, 2.98, 2.98, 2.98]}, "next_atom_beyond_those_A": 4.22, "Voronoi_volume_A3": 13.3}, "nearest_atom_to_that_site_now_A": 2.54, "over_the_lowest_form_eV": {"r²SCAN": 1.44}}, {"form": "H", "antisites": ["Al on Ru, 3.0 Å from the empty site", "Ru on Al, 2.6 Å from the empty site", "Ru on Al, 2.6 Å from the empty site"], "element_of_the_empty_site": "Ru", "emptiest_Ru_site_before_it_was_emptied": {"neighbours_A": {"Al": [2.58, 2.58, 2.58, 2.58, 2.58, 2.58, 2.58, 2.58], "Ru": [2.98, 2.98, 2.98, 2.98, 2.98, 2.98]}, "next_atom_beyond_those_A": 4.22, "Voronoi_volume_A3": 13.3}, "nearest_atom_to_that_site_now_A": 2.35, "over_the_lowest_form_eV": {"r²SCAN": 1.72}}], "main_hops": [{"hop": 1, "between_forms": ["C", "B"], "atoms_that_move_A": [["Ru", 2.24]], "Ru_at_the_top": {"neighbours_A": {"Ru": [2.47, 2.48, 2.48], "Al": [2.61, 2.61, 2.61]}, "next_atom_beyond_those_A": 3.16, "Voronoi_volume_A3": 16.4, "Bader_charge_e": -0.6, "moment_muB": 0.2}, "top_over_its_two_ends_eV": {"r²SCAN": [0.73, 1.49]}, "top_over_the_lowest_form_eV": {"r²SCAN": 1.5}}, {"hop": 2, "between_forms": ["H", "B"], "atoms_that_move_A": [["Al", 2.66], ["Ru", 2.37]], "Al_at_the_top": {"neighbours_A": {"Ru": [2.53, 2.59, 2.7, 2.7, 2.83, 3.02, 3.03], "Al": [2.65, 2.69, 2.69, 2.73, 2.75, 2.76]}, "next_atom_beyond_those_A": 4.09, "Voronoi_volume_A3": 13.9, "Bader_charge_e": 1.49, "moment_muB": -0.0}, "top_over_its_two_ends_eV": {"r²SCAN": [0.89, 2.6]}, "top_over_the_lowest_form_eV": {"r²SCAN": 2.61}}], "lowest_route_in_any_direction": {"hops_in_a_repeat": 4, "repeat_A": 4.21, "highest_hop": 2, "migration_barrier_eV": {"r²SCAN": 2.61, "PBEsol": 2.68, "RPBE": 2.48}}}], "at_the_interface": [{"defect": "the Al vacancy", "searched": {"PET-MAD": {"starts": 797, "forms": 264, "paths": 279}, "r²SCAN": {"forms": 14, "paths": 5, "further_tops_looked_at": 3}}, "forms": [{"form": "A", "antisites": ["Ru on Al, 2.6 Å from the empty site"], "element_of_the_empty_site": "Ru", "emptiest_Ru_site_before_it_was_emptied": {"height_A": -3.39, "neighbours_A": {"Al": [2.4, 2.55, 2.57, 2.58, 2.58, 2.59, 2.59, 2.61]}, "next_atom_beyond_those_A": 2.87, "Voronoi_volume_A3": 13.1}, "nearest_atom_to_that_site_now_A": 2.09, "over_the_lowest_form_eV": {"r²SCAN": 0.0}}, {"form": "B", "antisites": ["Ru on Al, 5.0 Å from the empty site"], "element_of_the_empty_site": "Ru", "emptiest_Ru_site_before_it_was_emptied": {"height_A": -3.38, "neighbours_A": {"Al": [2.42, 2.56, 2.57, 2.58, 2.58, 2.58, 2.59, 2.6], "Ru": [2.87, 2.95, 2.96, 3.03, 3.14, 3.19]}, "next_atom_beyond_those_A": 4.15, "Voronoi_volume_A3": 13.1}, "nearest_atom_to_that_site_now_A": 2.19, "over_the_lowest_form_eV": {"r²SCAN": 0.02}}, {"form": "C", "antisites": ["Ru on Al, 5.0 Å from the empty site"], "element_of_the_empty_site": "Ru", "emptiest_Ru_site_before_it_was_emptied": {"height_A": -3.39, "neighbours_A": {"Al": [2.4, 2.55, 2.57, 2.58, 2.58, 2.59, 2.59, 2.61]}, "next_atom_beyond_those_A": 2.87, "Voronoi_volume_A3": 13.1}, "nearest_atom_to_that_site_now_A": 2.17, "over_the_lowest_form_eV": {"r²SCAN": 0.07}}, {"form": "D", "antisites": ["Ru on Al, 2.6 Å from the empty site"], "element_of_the_empty_site": "Ru", "emptiest_Ru_site_before_it_was_emptied": {"height_A": -3.38, "neighbours_A": {"Al": [2.42, 2.56, 2.57, 2.58, 2.58, 2.58, 2.59, 2.6], "Ru": [2.87, 2.95, 2.96, 3.03, 3.14, 3.19]}, "next_atom_beyond_those_A": 4.15, "Voronoi_volume_A3": 13.1}, "nearest_atom_to_that_site_now_A": 2.05, "over_the_lowest_form_eV": {"r²SCAN": 0.11}}, {"form": "E", "antisites": ["Ru on Al, 2.6 Å from the empty site"], "element_of_the_empty_site": "Ru", "emptiest_Ru_site_before_it_was_emptied": {"height_A": -1.1, "neighbours_A": {"Ta": [2.45], "Al": [2.55, 2.57, 2.61, 2.63, 2.65, 2.76], "Ru": [2.83, 2.98]}, "next_atom_beyond_those_A": 3.13, "Voronoi_volume_A3": 14.7}, "nearest_atom_to_that_site_now_A": 2.27, "over_the_lowest_form_eV": {"r²SCAN": 0.39}}, {"form": "F", "antisites": ["Ru on Al, 2.6 Å from the empty site"], "element_of_the_empty_site": "Ru", "emptiest_Ru_site_before_it_was_emptied": {"height_A": -1.1, "neighbours_A": {"Ta": [2.45], "Al": [2.55, 2.57, 2.61, 2.63, 2.65, 2.76], "Ru": [2.83, 2.98]}, "next_atom_beyond_those_A": 3.13, "Voronoi_volume_A3": 14.7}, "nearest_atom_to_that_site_now_A": 2.3, "over_the_lowest_form_eV": {"r²SCAN": 0.45}}, {"form": "G", "emptiest_Al_site_before_it_was_emptied": {"height_A": -1.5, "neighbours_A": {"Ru": [2.4, 2.42, 2.56, 2.57, 2.65, 2.69], "Ta": [2.65], "Al": [2.8, 2.8, 2.91, 2.96]}, "next_atom_beyond_those_A": 3.85, "Voronoi_volume_A3": 13.7}, "nearest_atom_to_that_site_now_A": 2.14, "over_the_lowest_form_eV": {"r²SCAN": 0.54}}, {"form": "H", "antisites": ["Ru on Al, 2.4 Å from the empty site"], "element_of_the_empty_site": "Ru", "emptiest_Ru_site_before_it_was_emptied": {"height_A": -3.34, "neighbours_A": {"Al": [2.42, 2.53, 2.56, 2.56, 2.59, 2.59, 2.6, 2.61], "Ru": [2.93, 2.96, 3.01, 3.04, 3.12, 3.14]}, "next_atom_beyond_those_A": 4.08, "Voronoi_volume_A3": 13.1}, "nearest_atom_to_that_site_now_A": 2.21, "over_the_lowest_form_eV": {"r²SCAN": 0.56}}, {"form": "I", "antisites": ["Ru on Al, 2.5 Å from the empty site"], "element_of_the_empty_site": "Ru", "emptiest_Ru_site_before_it_was_emptied": {"height_A": -1.1, "neighbours_A": {"Ta": [2.45], "Al": [2.55, 2.57, 2.61, 2.63, 2.65, 2.76], "Ru": [2.83, 2.98]}, "next_atom_beyond_those_A": 3.13, "Voronoi_volume_A3": 14.7}, "nearest_atom_to_that_site_now_A": 2.22, "over_the_lowest_form_eV": {"r²SCAN": 0.59}}, {"form": "J", "antisites": ["Ru on Al, 2.7 Å from the empty site"], "element_of_the_empty_site": "Ru", "emptiest_Ru_site_before_it_was_emptied": {"height_A": -1.1, "neighbours_A": {"Ta": [2.45], "Al": [2.55, 2.57, 2.61, 2.63, 2.65, 2.76], "Ru": [2.83, 2.98]}, "next_atom_beyond_those_A": 3.13, "Voronoi_volume_A3": 14.7}, "nearest_atom_to_that_site_now_A": 2.28, "over_the_lowest_form_eV": {"r²SCAN": 0.77}}, {"form": "K", "antisites": ["Al on Ru, 4.1 Å from the empty site", "Ru on Al, 2.5 Å from the empty site", "Ru on Al, 2.6 Å from the empty site"], "element_of_the_empty_site": "Ru", "emptiest_Ru_site_before_it_was_emptied": {"height_A": -0.97, "neighbours_A": {"Al": [2.51, 2.56, 2.59, 2.61, 2.7, 2.78], "Ta": [2.65, 2.66]}, "next_atom_beyond_those_A": 3.11, "Voronoi_volume_A3": 14.7}, "nearest_atom_to_that_site_now_A": 2.22, "over_the_lowest_form_eV": {"r²SCAN": 2.37}}, {"form": "L", "antisites": ["Al on Ru, 3.2 Å from the empty site", "Ru on Al, 2.5 Å from the empty site", "Ru on Al, 2.6 Å from the empty site"], "element_of_the_empty_site": "Ru", "emptiest_Ru_site_before_it_was_emptied": {"height_A": -0.97, "neighbours_A": {"Al": [2.51, 2.56, 2.59, 2.61, 2.7, 2.78], "Ta": [2.65, 2.66]}, "next_atom_beyond_those_A": 3.11, "Voronoi_volume_A3": 14.7}, "nearest_atom_to_that_site_now_A": 2.33, "over_the_lowest_form_eV": {"r²SCAN": 2.51}}], "main_hops": [{"hop": 1, "between_forms": ["J", "K"], "atoms_that_move_A": [["Al", 2.44], ["Ru", 2.25]], "Al_at_the_top": {"height_A": -1.19, "neighbours_A": {"Ru": [2.54, 2.54, 2.68, 2.68, 3.05], "Al": [2.64, 2.89, 2.96, 2.98], "Ta": [2.67, 3.08]}, "next_atom_beyond_those_A": 3.23, "Voronoi_volume_A3": 15.6, "Bader_charge_e": 1.32}, "top_over_its_two_ends_eV": {"r²SCAN": [2.05, 0.45]}, "top_over_the_lowest_form_eV": {"r²SCAN": 2.81}}, {"hop": 2, "between_forms": ["I", "K"], "atoms_that_move_A": [["Ru", 2.31], ["Al", 2.27]], "Ru_at_the_top": {"height_A": -1.07, "neighbours_A": {"Ta": [2.54, 2.94], "Al": [2.59, 2.68, 2.77], "Ru": [2.61, 2.62, 2.78, 3.09]}, "next_atom_beyond_those_A": 3.31, "Voronoi_volume_A3": 16.8}, "top_over_its_two_ends_eV": {"r²SCAN": [2.25, 0.48]}, "top_over_the_lowest_form_eV": {"r²SCAN": 2.84}}, {"hop": 3, "between_forms": ["F", "L"], "atoms_that_move_A": [["Al", 2.52], ["Ru", 2.36]], "Al_at_the_top": {"height_A": -1.12, "neighbours_A": {"Ru": [2.45, 2.54, 2.55, 2.64], "Al": [2.53, 2.62, 2.73, 2.96], "Ta": [2.67, 2.96]}, "next_atom_beyond_those_A": 3.29, "Voronoi_volume_A3": 14.3}, "top_over_its_two_ends_eV": {"r²SCAN": [2.49, 0.43]}, "top_over_the_lowest_form_eV": {"r²SCAN": 2.94}}, {"hop": 4, "between_forms": ["J", "L"], "atoms_that_move_A": [["Al", 3.08], ["Ru", 2.5]], "Al_at_the_top": {"height_A": -1.38, "neighbours_A": {"Ru": [2.5, 2.52, 2.76], "Al": [2.53, 2.55, 2.73], "Ta": [2.62]}, "next_atom_beyond_those_A": 3.12, "Voronoi_volume_A3": 16.3, "Bader_charge_e": 1.37, "moment_muB": 0.0}, "top_over_its_two_ends_eV": {"r²SCAN": [2.25, 0.51]}, "top_over_the_lowest_form_eV": {"r²SCAN": 3.02}}], "lowest_route_along_[001]": {"hops_in_a_repeat": 5, "repeat_A": {"[001]": 2.98, "[1-10]": 4.22}, "highest_hop": 4, "migration_barrier_eV": {"r²SCAN": 3.02, "PBEsol": 2.85, "RPBE": 2.73}}, "lowest_route_along_[1-10]": {"hops_in_a_repeat": 5, "repeat_A": {"[001]": 2.98, "[1-10]": 4.22}, "highest_hop": 4, "migration_barrier_eV": {"r²SCAN": 3.02, "PBEsol": 2.85, "RPBE": 2.73}}}], "result": {"in the perfect crystal": {"migration_barrier_eV": {"r²SCAN": 2.61, "PBEsol": 2.68, "RPBE": 2.48}}, "along [001]": {"migration_barrier_eV": {"r²SCAN": 3.02, "PBEsol": 2.85, "RPBE": 2.73}}, "along [1-10]": {"migration_barrier_eV": {"r²SCAN": 3.02, "PBEsol": 2.85, "RPBE": 2.73}}, "segregation_energy_eV_negative_if_bound": {"r²SCAN": -1.02, "PBEsol": -1.15, "RPBE": -1.07}, "easiest_top_over_the_lowest_state_in_the_perfect_crystal_eV": {"r²SCAN": 1.99, "PBEsol": 1.7, "RPBE": 1.66}, "easiest_direction_less_the_perfect_crystal_eV": {"r²SCAN": 0.41, "PBEsol": 0.17, "RPBE": 0.25}, "agreement": "The methods agree on the sign. In r²SCAN, PBEsol and RPBE the migration barrier is higher along the interface. They span 0.24 eV, or 59% of the largest.", "with_the_segregation_energy_counted": {"about": "That difference plus the segregation energy is the change in the activation energy of the flux that this defect carries, while it's dilute and in equilibrium with the perfect crystal. A strongly bound one soon fills its sites, and then gains less. Another defect may carry more.", "easiest_direction_less_the_perfect_crystal_eV": {"r²SCAN": -0.62, "PBEsol": -0.98, "RPBE": -0.83}, "agreement": "The methods agree on the sign. In r²SCAN, PBEsol and RPBE that flux has a lower activation energy along the interface. They span 0.36 eV, or 37% of the largest."}, "log10_rates": {"about": "The common logarithm of (kT/h) exp(−E/kT), per second, with that migration barrier as E. The prefactor is assumed, and entropies and correlation are left out, so it may be off by a few powers of ten. It's for a defect that is already there.", "at_100_C": {"easiest direction": {"r²SCAN": -27.9, "PBEsol": -25.6, "RPBE": -24.0, "spread": 3.9}, "perfect crystal": {"r²SCAN": -22.4, "PBEsol": -23.3, "RPBE": -20.6, "spread": 2.7}}, "at_400_C": {"easiest direction": {"r²SCAN": -9.5, "PBEsol": -8.2, "RPBE": -7.3, "spread": 2.2}, "perfect crystal": {"r²SCAN": -6.4, "PBEsol": -6.9, "RPBE": -5.4, "spread": 1.5}}}}, "structures": {"of": "the Al vacancy, at the interface, relaxed in r²SCAN", "cell_A": [[5.9655, 8.4365, 0.0], [-11.931, 8.4365, 0.0], [0.6049, -0.4314, 24.0188]], "interface_at_z_A": 12.01, "symbols": "Ru Ru Ru Ru Ru Ru N N N N N N N N N N Ta Ta Ta Ta Ta Ta Ta Ta Ta Ta Ru Ru Ru Ru Ru Ru N N N N N N N N N N Ta Ta Ta Ta Ta Ta Ta Ta Ta Ta Al Al Al Al Al Al Al Al Al Al Al Al Ru Ru Ru Ru Ru Ru Ru Ru Ru Ru Ru Ru Ru Ru Ru Ru Ru Ru Ru Ru Ru Ru Ru Ru Ru Ru Ru Ru Ru Ru Ta Ta Ta Ta Ta Ta Ta Ta Ta Ta N N N N N N N N N N Ta Ta Ta Ta Ta Ta Ta Ta Ta Ta N N N N N N N N N N Ta Ta Ta Ta Ta Ta Ta Ta Ta Ta Ru Ru Ru Ru Ru Ru Ru Ru Ru Ru Ru Ru Ru Ru Ru Ru Ru Ru Ru Ru Ru Ru Ru Ru Ru Ru Ru Ru Ru Ru Ta Ta Ta Ta Ta Ta Ta Ta Ta Ta N N N N N N N N N N Ta Ta Ta Ta Ta Ta Ta Ta Ta Ta N N N N N N N N N N Ta Ta Ta Ta Ta Ta Ta Ta Ta Ta Al Al Al Al Al Al Al Al Al Al Al Al Al Al Al Al Al Al Al Al Al Al Al Al Al Al Al Al Al Al Al Al Al Al Al Al Al Al Al Al Al Al Al Al Al Al Al Al Al Al Al Al Al Al Al Al Al Al Al", "lowest_form_A": [[-9.37, 7.98, 0.03], [-2.6, 7.62, 24.01], [-6.54, 7.94, 0.08], [-3.02, 3.96, 0.14], [2.67, 3.87, 0.05], [-0.2, 3.88, 0.05], [2.99, 4.18, 20.41], [0.58, 5.85, 20.42], [-1.83, 7.57, 20.38], [-7.12, 5.09, 20.33], [-9.5, 6.76, 20.38], [0.29, 2.91, 20.41], [-2.12, 4.57, 20.39], [-4.45, 6.33, 20.36], [-6.8, 8.03, 20.37], [-9.22, 9.69, 20.4], [2.0, 2.8, 21.87], [-0.46, 4.38, 21.86], [-2.8, 6.12, 21.86], [-5.07, 7.92, 21.83], [-7.5, 9.58, 21.88], [-0.7, 1.5, 21.91], [-3.19, 3.16, 21.86], [-5.48, 4.96, 21.84], [-7.74, 6.66, 21.81], [-10.17, 8.26, 21.85], [-6.39, 12.2, 0.03], [0.38, 11.84, 24.01], [-3.55, 12.16, 0.08], [-0.04, 8.18, 0.14], [5.66, 8.09, 0.05], [2.78, 8.1, 0.05], [5.98, 8.4, 20.41], [3.56, 10.07, 20.42], [1.15, 11.79, 20.38], [-4.14, 9.3, 20.33], [-6.51, 10.98, 20.38], [3.27, 7.13, 20.41], [0.86, 8.79, 20.39], [-1.47, 10.55, 20.36], [-3.82, 12.25, 20.37], [-6.24, 13.91, 20.4], [4.99, 7.02, 21.87], [2.52, 8.59, 21.86], [0.18, 10.34, 21.86], [-2.09, 12.14, 21.83], [-4.52, 13.8, 21.88], [2.28, 5.71, 21.91], [-0.21, 7.38, 21.86], [-2.5, 9.18, 21.84], [-4.76, 10.88, 21.81], [-7.19, 12.48, 21.85], [-7.83, 10.12, 0.5], [-4.74, 5.96, 0.29], [-7.87, 5.76, 0.23], [-1.65, 6.1, 0.28], [1.2, 1.73, 0.28], [-1.74, 1.77, 0.51], [-4.85, 14.34, 0.5], [-1.76, 10.18, 0.29], [-4.89, 9.98, 0.23], [1.33, 10.32, 0.28], [4.18, 5.95, 0.28], [1.24, 5.99, 0.51], [-9.3, 10.16, 2.39], [-6.28, 5.94, 2.28], [-6.26, 10.12, 2.34], [-3.24, 5.98, 2.32], [-0.24, 1.74, 2.41], [-0.28, 5.99, 2.39], [2.7, 3.85, 4.47], [-6.25, 8.04, 4.44], [-9.25, 8.05, 4.44], [-3.26, 8.06, 4.4], [-0.28, 3.86, 4.48], [-3.26, 3.85, 4.46], [-0.27, 1.75, 6.63], [-6.25, 10.15, 6.57], [-9.18, 10.18, 6.6], [-6.27, 5.94, 6.56], [-0.28, 5.96, 6.63], [-3.28, 5.94, 6.58], [-0.25, 3.88, 8.74], [-9.07, 8.06, 8.69], [2.71, 3.89, 8.68], [-7.57, 8.07, 11.07], [-3.28, 3.82, 8.74], [-3.33, 8.0, 8.67], [-0.23, 5.97, 11.04], [-9.11, 10.21, 10.96], [-0.01, 1.87, 10.92], [-6.25, 10.33, 11.01], [-3.64, 5.89, 10.9], [-6.38, 5.73, 11.01], [1.92, 2.69, 13.2], [-0.42, 4.42, 13.2], [-2.71, 6.22, 13.18], [-5.12, 7.9, 13.09], [-7.58, 9.56, 13.18], [-0.81, 1.47, 13.21], [-3.09, 3.26, 13.21], [-5.39, 4.95, 13.22], [-7.83, 6.6, 13.18], [-10.28, 8.26, 13.16], [2.96, 4.17, 14.65], [0.55, 5.87, 14.68], [-4.74, 3.38, 14.71], [-7.11, 5.07, 14.65], [-6.55, 10.95, 14.65], [0.26, 2.88, 14.68], [-2.08, 4.62, 14.68], [-4.43, 6.35, 14.63], [-6.85, 8.02, 14.63], [-9.26, 9.67, 14.66], [1.97, 2.78, 16.09], [-0.41, 4.46, 16.1], [-2.77, 6.18, 16.08], [-5.15, 7.88, 16.04], [-7.55, 9.55, 16.07], [-0.71, 1.5, 16.1], [-3.08, 3.22, 16.1], [-5.45, 4.92, 16.08], [-7.84, 6.61, 16.06], [-10.25, 8.27, 16.07], [2.98, 4.18, 17.53], [0.59, 5.87, 17.54], [-1.79, 7.58, 17.52], [-7.14, 5.06, 17.5], [-6.56, 10.96, 17.51], [0.29, 2.91, 17.54], [-2.09, 4.61, 17.53], [-4.46, 6.33, 17.51], [-6.84, 8.02, 17.5], [-9.24, 9.68, 17.52], [1.99, 2.78, 18.98], [-0.41, 4.46, 18.98], [-2.78, 6.16, 18.96], [-5.15, 7.88, 18.94], [-7.54, 9.56, 18.97], [-0.7, 1.51, 19.0], [-3.09, 3.19, 18.98], [-5.45, 4.92, 18.95], [-7.83, 6.62, 18.94], [-10.23, 8.28, 18.96], [-6.32, 14.38, 2.4], [-3.29, 10.15, 2.28], [-3.28, 14.34, 2.34], [-0.26, 10.2, 2.32], [2.74, 5.96, 2.42], [2.7, 10.21, 2.39], [5.69, 8.06, 4.47], [-3.26, 12.26, 4.42], [-6.27, 12.26, 4.45], [-0.28, 12.28, 4.42], [2.71, 8.08, 4.48], [-0.28, 8.07, 4.45], [2.7, 5.97, 6.62], [-3.24, 14.38, 6.58], [-6.21, 14.4, 6.59], [-3.28, 10.14, 6.55], [2.71, 10.18, 6.62], [-0.29, 10.15, 6.59], [2.75, 8.1, 8.73], [-6.18, 12.28, 8.66], [5.73, 8.1, 8.68], [-3.31, 12.27, 8.62], [-0.32, 8.05, 8.75], [-0.29, 12.23, 8.7], [2.79, 10.15, 11.04], [-6.12, 14.44, 10.99], [2.96, 6.11, 10.92], [-3.23, 14.43, 10.95], [-0.59, 10.03, 10.93], [-3.46, 10.02, 10.97], [4.9, 6.91, 13.21], [2.57, 8.64, 13.2], [0.28, 10.43, 13.2], [-2.15, 12.12, 13.14], [-4.56, 13.78, 13.18], [2.18, 5.68, 13.21], [-0.11, 7.48, 13.2], [-2.39, 9.18, 13.21], [-4.83, 10.82, 13.18], [-7.27, 12.47, 13.15], [5.94, 8.39, 14.66], [3.53, 10.09, 14.68], [-1.77, 7.6, 14.69], [-4.15, 9.29, 14.63], [-3.58, 15.16, 14.65], [3.24, 7.1, 14.68], [0.91, 8.84, 14.69], [-1.45, 10.55, 14.65], [-3.86, 12.24, 14.64], [-6.28, 13.89, 14.65], [4.96, 6.99, 16.09], [2.58, 8.68, 16.1], [0.21, 10.4, 16.09], [-2.17, 12.1, 16.05], [-4.57, 13.76, 16.07], [2.27, 5.72, 16.1], [-0.1, 7.43, 16.1], [-2.47, 9.14, 16.08], [-4.86, 10.82, 16.06], [-7.26, 12.48, 16.07], [5.96, 8.4, 17.54], [3.58, 10.09, 17.54], [1.2, 11.8, 17.53], [-4.16, 9.28, 17.5], [-3.57, 15.18, 17.51], [3.27, 7.13, 17.54], [0.89, 8.83, 17.53], [-1.48, 10.54, 17.51], [-3.86, 12.24, 17.51], [-6.26, 13.9, 17.52], [4.97, 7.0, 18.98], [2.57, 8.68, 18.98], [0.2, 10.38, 18.96], [-2.16, 12.1, 18.94], [-4.55, 13.78, 18.97], [2.28, 5.72, 19.0], [-0.11, 7.41, 18.97], [-2.47, 9.14, 18.95], [-4.85, 10.83, 18.94], [-7.25, 12.5, 18.96], [-10.75, 8.02, 2.34], [-4.78, 8.02, 2.28], [-7.8, 8.03, 2.37], [-4.74, 3.88, 2.29], [1.22, 3.88, 2.36], [-1.71, 3.86, 2.39], [1.21, 1.74, 4.55], [-7.75, 5.94, 4.44], [-7.75, 10.15, 4.46], [-4.76, 5.95, 4.43], [-1.76, 1.75, 4.52], [-1.77, 5.96, 4.5], [1.22, 3.86, 6.58], [-7.74, 8.05, 6.51], [-10.68, 8.08, 6.57], [-4.76, 8.04, 6.52], [-1.77, 3.86, 6.61], [-4.76, 3.82, 6.56], [-1.73, 1.77, 8.76], [-7.69, 10.2, 8.72], [1.31, 1.76, 8.67], [-7.73, 5.91, 8.7], [-1.8, 5.92, 8.75], [-4.8, 5.88, 8.6], [-1.78, 3.89, 10.76], [-10.62, 8.11, 10.53], [1.34, 4.03, 10.78], [-4.83, 3.6, 10.79], [-5.11, 8.02, 10.32], [-7.76, 12.24, 2.34], [-1.79, 12.24, 2.28], [-4.83, 12.25, 2.37], [-1.75, 8.1, 2.28], [4.2, 8.1, 2.36], [1.27, 8.08, 2.39], [4.19, 5.96, 4.54], [-4.75, 10.15, 4.44], [-4.76, 14.37, 4.47], [-1.77, 10.17, 4.44], [1.22, 5.97, 4.52], [1.21, 10.18, 4.5], [4.21, 8.08, 6.58], [-4.75, 12.27, 6.5], [-7.73, 12.3, 6.57], [-1.78, 12.25, 6.53], [1.21, 8.07, 6.61], [-1.78, 8.04, 6.55], [1.23, 6.0, 8.76], [-4.71, 14.43, 8.69], [4.27, 5.98, 8.66], [-4.76, 10.16, 8.64], [1.2, 10.13, 8.74], [-1.85, 10.13, 8.64], [1.22, 8.09, 10.74], [-7.71, 12.37, 10.54], [4.37, 8.22, 10.77], [-4.69, 12.32, 10.74], [-1.94, 7.86, 10.78], [-1.87, 12.17, 10.51]], "top_of_the_easiest_route_A": [[-9.37, 7.98, 0.03], [-2.6, 7.62, 24.01], [-6.54, 7.94, 0.08], [-3.02, 3.96, 0.14], [2.67, 3.87, 0.05], [-0.2, 3.88, 0.05], [2.99, 4.18, 20.41], [0.58, 5.85, 20.42], [-1.83, 7.57, 20.38], [-7.12, 5.09, 20.33], [-9.5, 6.76, 20.38], [0.29, 2.91, 20.41], [-2.12, 4.57, 20.39], [-4.45, 6.33, 20.36], [-6.8, 8.03, 20.37], [-9.22, 9.69, 20.4], [2.0, 2.8, 21.87], [-0.46, 4.38, 21.86], [-2.8, 6.12, 21.86], [-5.07, 7.92, 21.83], [-7.5, 9.58, 21.88], [-0.7, 1.5, 21.91], [-3.19, 3.16, 21.86], [-5.48, 4.96, 21.84], [-7.74, 6.66, 21.81], [-10.17, 8.26, 21.85], [-6.39, 12.2, 0.03], [0.38, 11.84, 24.01], [-3.55, 12.16, 0.08], [-0.04, 8.18, 0.14], [5.66, 8.09, 0.05], [2.78, 8.1, 0.05], [5.98, 8.4, 20.41], [3.56, 10.07, 20.42], [1.15, 11.79, 20.38], [-4.14, 9.3, 20.33], [-6.51, 10.98, 20.38], [3.27, 7.13, 20.41], [0.86, 8.79, 20.39], [-1.47, 10.55, 20.36], [-3.82, 12.25, 20.37], [-6.24, 13.91, 20.4], [4.99, 7.02, 21.87], [2.52, 8.59, 21.86], [0.18, 10.34, 21.86], [-2.09, 12.14, 21.83], [-4.52, 13.8, 21.88], [2.28, 5.71, 21.91], [-0.21, 7.38, 21.86], [-2.5, 9.18, 21.84], [-4.76, 10.88, 21.81], [-7.19, 12.48, 21.85], [-7.83, 10.12, 0.5], [-4.74, 5.96, 0.29], [-7.87, 5.76, 0.23], [-1.65, 6.1, 0.28], [1.2, 1.73, 0.28], [-1.74, 1.77, 0.51], [-4.85, 14.34, 0.5], [-1.76, 10.18, 0.29], [-4.89, 9.98, 0.23], [1.33, 10.32, 0.28], [4.18, 5.95, 0.28], [1.24, 5.99, 0.51], [-9.32, 10.14, 2.39], [-6.3, 5.92, 2.29], [-6.28, 10.1, 2.34], [-3.26, 5.96, 2.32], [-0.26, 1.72, 2.41], [-0.31, 5.97, 2.38], [2.66, 3.81, 4.46], [-6.29, 8.01, 4.42], [-9.31, 8.01, 4.45], [-3.32, 8.03, 4.42], [-0.33, 3.83, 4.47], [-3.32, 3.82, 4.45], [-0.35, 1.7, 6.58], [-6.33, 10.12, 6.58], [-9.28, 10.12, 6.59], [-6.32, 5.89, 6.56], [-0.36, 5.9, 6.64], [-3.33, 5.89, 6.61], [-0.38, 3.78, 8.73], [-9.27, 7.99, 8.64], [2.54, 3.78, 8.69], [-6.39, 8.01, 8.64], [-3.31, 3.79, 8.81], [-3.34, 7.97, 8.68], [-0.18, 5.98, 10.98], [-9.42, 10.09, 11.01], [-1.63, 3.73, 11.02], [-6.39, 10.18, 10.98], [-3.59, 5.77, 10.95], [-6.41, 5.83, 11.0], [2.06, 2.79, 13.24], [-0.37, 4.45, 13.23], [-2.65, 6.22, 13.2], [-5.09, 7.89, 13.15], [-7.53, 9.57, 13.18], [-0.68, 1.6, 13.22], [-3.07, 3.24, 13.2], [-5.34, 4.95, 13.22], [-7.77, 6.57, 13.19], [-10.2, 8.28, 13.18], [3.03, 4.22, 14.68], [0.62, 5.9, 14.67], [-4.72, 3.39, 14.7], [-7.09, 5.08, 14.65], [-6.53, 10.95, 14.65], [0.33, 2.94, 14.71], [-2.04, 4.63, 14.68], [-4.39, 6.33, 14.64], [-6.81, 8.02, 14.64], [-9.22, 9.69, 14.67], [2.02, 2.8, 16.1], [-0.36, 4.49, 16.1], [-2.74, 6.19, 16.09], [-5.12, 7.88, 16.05], [-7.52, 9.56, 16.08], [-0.67, 1.53, 16.09], [-3.05, 3.23, 16.1], [-5.43, 4.93, 16.08], [-7.82, 6.61, 16.07], [-10.21, 8.29, 16.08], [3.01, 4.21, 17.54], [0.62, 5.88, 17.54], [-1.76, 7.58, 17.53], [-7.13, 5.06, 17.5], [-6.53, 10.97, 17.52], [0.32, 2.93, 17.55], [-2.07, 4.62, 17.54], [-4.44, 6.33, 17.51], [-6.82, 8.02, 17.51], [-9.22, 9.69, 17.53], [2.0, 2.79, 18.98], [-0.4, 4.47, 18.98], [-2.77, 6.16, 18.96], [-5.14, 7.88, 18.94], [-7.52, 9.57, 18.97], [-0.69, 1.51, 19.0], [-3.08, 3.2, 18.98], [-5.44, 4.92, 18.95], [-7.82, 6.62, 18.94], [-10.22, 8.29, 18.97], [-6.34, 14.36, 2.39], [-3.32, 10.14, 2.28], [-3.3, 14.32, 2.34], [-0.29, 10.18, 2.32], [2.72, 5.93, 2.41], [2.67, 10.19, 2.38], [5.63, 8.02, 4.46], [-3.32, 12.23, 4.43], [-6.32, 12.23, 4.45], [-0.33, 12.25, 4.42], [2.65, 8.04, 4.48], [-0.33, 8.03, 4.46], [2.62, 5.91, 6.63], [-3.34, 14.32, 6.57], [-6.3, 14.34, 6.59], [-3.35, 10.11, 6.56], [2.59, 10.14, 6.55], [-0.36, 10.12, 6.58], [2.64, 8.04, 8.71], [-6.35, 12.21, 8.73], [5.55, 8.02, 8.72], [-3.4, 12.21, 8.65], [-0.39, 8.02, 8.73], [-0.33, 12.18, 8.7], [2.85, 9.95, 10.96], [-6.24, 14.3, 10.98], [3.21, 6.75, 11.07], [-3.3, 14.33, 10.97], [-0.67, 10.04, 10.94], [-3.49, 10.04, 11.0], [5.0, 7.06, 13.17], [2.63, 8.69, 13.2], [0.32, 10.42, 13.2], [-2.11, 12.11, 13.15], [-4.56, 13.79, 13.17], [2.27, 5.74, 13.15], [-0.09, 7.46, 13.19], [-2.37, 9.18, 13.22], [-4.8, 10.8, 13.19], [-7.2, 12.51, 13.19], [6.0, 8.44, 14.66], [3.6, 10.12, 14.67], [-1.74, 7.61, 14.7], [-4.11, 9.3, 14.65], [-3.54, 15.17, 14.64], [3.3, 7.14, 14.66], [0.94, 8.86, 14.68], [-1.42, 10.55, 14.65], [-3.83, 12.24, 14.63], [-6.25, 13.93, 14.64], [5.0, 7.02, 16.08], [2.62, 8.7, 16.09], [0.24, 10.4, 16.09], [-2.14, 12.1, 16.05], [-4.54, 13.78, 16.07], [2.31, 5.75, 16.09], [-0.06, 7.45, 16.09], [-2.44, 9.14, 16.08], [-4.83, 10.83, 16.07], [-7.23, 12.51, 16.08], [5.99, 8.42, 17.53], [3.6, 10.1, 17.54], [1.22, 11.8, 17.53], [-4.14, 9.28, 17.5], [-3.55, 15.18, 17.51], [3.3, 7.15, 17.53], [0.92, 8.84, 17.53], [-1.46, 10.55, 17.51], [-3.84, 12.24, 17.5], [-6.23, 13.91, 17.52], [4.99, 7.01, 18.97], [2.59, 8.68, 18.98], [0.21, 10.38, 18.96], [-2.15, 12.1, 18.94], [-4.54, 13.79, 18.97], [2.29, 5.73, 18.99], [-0.1, 7.42, 18.97], [-2.46, 9.14, 18.95], [-4.84, 10.84, 18.94], [-7.24, 12.51, 18.97], [-10.78, 8.0, 2.34], [-4.8, 8.01, 2.27], [-7.84, 8.01, 2.37], [-4.76, 3.87, 2.29], [1.19, 3.86, 2.36], [-1.75, 3.85, 2.39], [1.16, 1.7, 4.53], [-7.79, 5.91, 4.46], [-7.79, 10.12, 4.47], [-4.8, 5.92, 4.44], [-1.82, 1.71, 4.49], [-1.83, 5.93, 4.5], [1.13, 3.8, 6.55], [-7.81, 8.0, 6.5], [-10.81, 8.01, 6.58], [-4.82, 8.0, 6.54], [-1.86, 3.8, 6.58], [-4.82, 3.8, 6.57], [-1.94, 1.71, 8.52], [-7.84, 10.15, 8.73], [1.16, 1.64, 8.63], [-7.81, 5.85, 8.67], [-1.85, 5.88, 8.79], [-4.89, 5.88, 8.66], [-10.72, 7.87, 10.55], [1.06, 3.78, 10.8], [-7.82, 8.02, 10.75], [-4.86, 3.54, 10.82], [-4.92, 7.98, 10.51], [-7.79, 12.22, 2.34], [-1.82, 12.23, 2.28], [-4.86, 12.23, 2.37], [-1.78, 8.08, 2.29], [4.17, 8.08, 2.36], [1.24, 8.06, 2.39], [4.13, 5.92, 4.54], [-4.81, 10.12, 4.46], [-4.81, 14.33, 4.47], [-1.83, 10.13, 4.43], [1.16, 5.93, 4.52], [1.13, 10.15, 4.46], [4.12, 8.02, 6.55], [-4.85, 12.22, 6.54], [-7.81, 12.24, 6.59], [-1.84, 12.22, 6.55], [1.13, 8.01, 6.6], [-1.84, 8.01, 6.55], [1.16, 5.95, 8.75], [-4.83, 14.33, 8.68], [4.14, 5.88, 8.67], [-4.86, 10.09, 8.68], [1.12, 10.1, 8.71], [-1.92, 10.1, 8.65], [1.08, 8.16, 10.73], [-7.98, 12.32, 10.65], [5.32, 9.61, 10.63], [-4.82, 12.23, 10.76], [-1.96, 7.83, 10.8], [-1.91, 12.2, 10.52]]}, "notes_on_the_results": {"doubts": ["For the Al vacancy, in the perfect crystal: the final single point at its lowest form is magnetic, which lowers it by 0.44 eV in r²SCAN, 0.11 eV in PBEsol and 0.19 eV in RPBE, and it wasn't relaxed in that state.", "For the Al vacancy, in the perfect crystal: the final single point at its highest point in any direction is magnetic, which lowers it by 0.10 eV in r²SCAN, and it wasn't relaxed in that state."]}, "run_times": ["search for forms and paths on the learned potential PET-MAD (283 atoms): 14,890 s on 16 vCPUs (AMD EPYC).", "r²SCAN relaxations of forms, paths and saddles in the DFT code, 19 runs (283 atoms): 670 to 6,551 s each on 16 vCPUs (AMD EPYC, Intel Xeon).", "search for forms and paths on the learned potential PET-MAD, 9 runs (127 to 283 atoms): 6 to 3,235 s each on 8 vCPUs (AMD EPYC, Intel Xeon).", "r²SCAN single point, with a search for lower electronic states, in the DFT code, 26 runs (127 to 283 atoms): 39 to 164 s each on one H200.", "PBEsol stresses of the perfect crystal, for its lattice, in the DFT code (2 atoms): 5 s on 16 vCPUs (AMD EPYC).", "PBEsol single point, with a search for lower electronic states, in the DFT code, 8 runs (127 to 284 atoms): 22 to 133 s each on one H200.", "RPBE stresses of the perfect crystal, for its lattice, in the DFT code (2 atoms): 5 s on 16 vCPUs (AMD EPYC).", "RPBE single point, with a search for lower electronic states, in the DFT code, 7 runs (127 to 283 atoms): 21 to 60 s each on one H200.", "r²SCAN single point, with a search for lower electronic states, in the DFT code (284 atoms): 98 s on one H100.", "RPBE single point, with a search for lower electronic states, in the DFT code (284 atoms): 51 s on one H100.", "r²SCAN relaxations of forms, paths and saddles in the DFT code, 9 runs (127 atoms): 181 to 1,286 s each on 8 vCPUs (AMD EPYC, Intel Xeon).", "r²SCAN single point, with a search for lower electronic states, in the DFT code (128 atoms): 307 s on 16 vCPUs (AMD EPYC)."]}